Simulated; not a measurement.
{"formula": "Tl2SnTeO6", "space_group": "P-31c", "property": "effective masses", "method": {"name": "r²SCAN+rVV10 without spin–orbit coupling or phonons, as the bare bands' conductivity masses, averaged over each edge's carriers at 300 K", "program": "The DFT code and BoltzTraP2 26.3.1", "known_error": "In our tests against HSE06 with spin–orbit coupling, r²SCAN's mean masses were 8% off for the electrons of 12 semiconductors and 13% off for the holes of nine, which were mostly too light."}, "notes": ["A carrier's mass is the harmonic mean over directions.", "The distance to the next band is the least at one k-point, among the states within 0.1 eV of the edge.", "Spin–orbit coupling on its heavy atoms can change the masses markedly.", "Coordinates of k are in the reciprocal axes of the conventional cell.", "The remaining notes are on the crystal's structure and ground state.", "The gap in r²SCAN+rVV10 is typically 20 to 30% too narrow, by our tests."], "structure": {"cell": {"a": 5.352, "c": 13.875}, "sites": [["Tl", "4f", "1/3", "2/3", 0.5618], ["Sn", "2c", "1/3", "2/3", 0.25], ["Te", "2a", 0, 0, 0.25], ["O", "12i", 0.0371, 0.3152, 0.1705]], "relaxed_in": "r²SCAN+rVV10", "starting_structure": "a guess, made by putting other elements into another crystal's structure, and relaxing or resizing it with learned potentials"}, "values": {"electron_mass_mₑ": 1.4, "electron_masses_by_direction_mₑ": {"in the ab plane": 2.5, "along c": 0.73}, "electron_density_of_states_mass_mₑ": 3.6, "effective_density_of_conduction_states_at_300_K_per_cm3": 1.7e+20, "conduction_bottom_at": "near k = (0.12, 0, 0)", "distance_to_the_next_conduction_band_eV": 0.22, "hole_mass_mₑ": 0.76, "hole_masses_by_direction_mₑ": {"in the ab plane": 0.85, "along c": 0.63}, "hole_density_of_states_mass_mₑ": 0.75, "effective_density_of_valence_states_at_300_K_per_cm3": 1.6e+19, "valence_top_at": "Γ", "distance_to_the_next_valence_band_eV": 0.61}, "ground_state": {"method": "r²SCAN+rVV10", "program": "dft", "energy_above_hull_meV_per_atom": 0, "magnetic_order": "none"}, "run_times": {"this_property": ["r²SCAN+rVV10 single point with band energies, 6 runs (20 atoms, 48 k-points): from 7 s (bands at 25 k-points) to 20 s (bands at 320 k-points) on 16 vCPUs, summing to 91 s.", "BoltzTraP2, band interpolation and Boltzmann transport (20 atoms, 4 bands, 542 irreducible k-points): 14 s on 4 vCPUs (AMD EPYC).", "Together these used 25 vCPU-minutes."]}}